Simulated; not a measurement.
{"material": "amorphous Si₄₄Y₄₂La₁₄ oxynitride with 36% N", "family": "silicate, aluminate and oxynitride glasses", "design": {"Al": 0, "Mg": 0, "Sr": 0, "La": 14, "Y": 42, "Sc": 0, "Ta": 0, "Ti": 0, "nitrogen": 36}, "nominal_atomic_percent": {"Si": 17.9, "Y": 17.09, "La": 5.7, "O": 37.96, "N": 21.35}, "method": "One small cell of this glass, which a learned potential quenched from the melt. r²SCAN in the DFT code relaxed the atoms without spin, in a cell whose volume the potential had set, and HSE06 was run on the result. A gap lies between a cell's highest filled and lowest empty levels at Γ, so tail and defect states count. The formation energy is from the elements' crystals and O₂ and N₂ molecules, with no correction. The quench is many orders of magnitude faster than any real melt's, and the glass has no hydrogen or pores, so a deposited film may be denser or lighter. This composition may crystallise, unmix or lose nitrogen when it is really melted.", "check_against_measurements": "None of these values has been checked against measurements.", "atoms_in_the_cell": {"La": 5, "N": 17, "O": 31, "Si": 14, "Y": 14}, "shows_crystalline_order": false, "formation_energy_ev_per_atom": -2.697, "r2scan_gap_ev": 3.16, "hse06_gap_ev": 4.035, "relaxation": {"converged": true, "steps": 15, "energy_change_ev": -0.191, "largest_force_left_ev_per_angstrom": 0.021}, "structure_from_the_learned_potential": {"cubic_cell_side_angstrom": 10.367, "positions_angstrom": {"La": [[1.983, 5.592, 2.702], [6.998, 7.278, 8.677], [0.065, 5.262, 6.992], [0.876, 1.979, 3.813], [7.452, 0.419, 4.204]], "N": [[4.292, 5.332, 2.294], [3.042, 2.158, 5.837], [2.934, 4.313, 10.183], [6.119, 2.719, 10.05], [4.873, 8.935, 8.951], [3.96, 9.741, 6.333], [5.18, 3.891, 6.449], [3.431, 5.101, 5.112], [3.915, 9.308, 1.231], [3.696, 0.47, 3.582], [6.144, 5.591, 4.277], [0.647, 5.983, 9.576], [6.764, 4.068, 2.018], [0.757, 7.494, 5.84], [2.758, 8.08, 3.543], [8.804, 2.253, 3.939], [4.862, 2.981, 3.783]], "O": [[8.6, 4.382, 5.613], [3.702, 2.141, 1.397], [0.015, 2.427, 6.041], [0.419, 7.385, 1.616], [5.704, 7.388, 0.67], [7.872, 1.873, 6.538], [9.905, 4.928, 1.339], [0.644, 4.251, 3.81], [8.721, 4.359, 8.404], [8.747, 7.241, 7.003], [5.302, 6.9, 6.344], [6.043, 1.322, 2.028], [8.546, 2.23, 1.007], [9.839, 1.349, 9.08], [1.164, 3.363, 8.155], [1.35, 10.145, 2.299], [8.977, 9.859, 2.561], [5.92, 5.354, 8.739], [2.656, 5.831, 7.866], [7.982, 9.689, 10.19], [10.044, 9.597, 7.553], [1.13, 2.351, 0.886], [1.567, 0.118, 5.301], [3.017, 1.737, 9.323], [9.008, 9.122, 5.217], [6.702, 9.161, 6.905], [8.577, 6.884, 0.142], [5.749, 0.861, 8.014], [6.497, 8.635, 3.479], [3.281, 6.95, 10.202], [8.75, 6.915, 3.431]], "Si": [[2.3, 5.818, 9.473], [5.518, 4.491, 3.12], [2.876, 9.55, 2.586], [8.865, 2.761, 5.557], [10.074, 6.373, 0.542], [4.349, 8.208, 0.004], [4.55, 1.693, 2.75], [9.851, 8.395, 6.473], [6.974, 2.623, 1.136], [2.591, 2.685, 0.26], [4.017, 3.411, 5.217], [5.222, 9.741, 7.457], [3.19, 0.483, 5.32], [5.092, 5.433, 5.662]], "Y": [[7.81, 8.279, 1.637], [6.82, 3.449, 7.963], [8.733, 4.648, 3.263], [3.293, 3.64, 7.876], [7.361, 7.391, 5.129], [0.231, 8.485, 3.613], [4.939, 0.765, 10.097], [1.044, 1.195, 7.469], [5.212, 4.89, 0.309], [9.996, 3.523, 9.879], [8.125, 0.244, 8.195], [2.946, 7.533, 5.976], [4.809, 7.433, 2.857], [9.856, 0.457, 0.786]]}}, "structure_relaxed_by_dft": {"cubic_cell_side_angstrom": 10.367, "positions_angstrom": {"La": [[2.014, 5.588, 2.724], [6.911, 7.152, 8.63], [0.053, 5.221, 6.964], [0.838, 1.958, 3.794], [7.457, 0.385, 4.225]], "N": [[4.301, 5.365, 2.311], [3.026, 2.14, 5.846], [2.913, 4.359, 10.192], [6.198, 2.68, 10.054], [4.865, 8.936, 8.934], [3.979, 9.712, 6.285], [5.202, 3.853, 6.411], [3.423, 5.108, 5.165], [3.949, 9.332, 1.209], [3.677, 0.48, 3.554], [6.147, 5.591, 4.283], [0.597, 6.013, 9.546], [6.759, 4.045, 2.038], [0.778, 7.491, 5.845], [2.743, 8.067, 3.479], [8.798, 2.25, 3.968], [4.801, 3.015, 3.767]], "O": [[8.562, 4.36, 5.63], [3.735, 2.188, 1.366], [0.008, 2.464, 6.063], [0.03, 7.671, 1.444], [5.67, 7.349, 0.606], [7.883, 1.83, 6.54], [9.968, 5.022, 1.37], [0.654, 4.234, 3.812], [8.686, 4.345, 8.421], [8.769, 7.263, 7.048], [5.357, 6.84, 6.407], [6.049, 1.335, 2.053], [8.575, 2.228, 1.054], [9.868, 1.367, 9.091], [1.184, 3.419, 8.168], [1.366, 10.142, 2.261], [9.007, 9.898, 2.614], [5.766, 5.234, 8.702], [2.679, 5.889, 7.912], [8.126, 9.666, 10.216], [10.108, 9.608, 7.553], [1.153, 2.382, 0.911], [1.565, 0.094, 5.258], [3.025, 1.785, 9.323], [9.037, 9.111, 5.242], [6.71, 9.16, 6.913], [8.412, 6.711, 0.079], [5.729, 0.856, 8.015], [6.59, 8.6, 3.458], [3.173, 7.024, 10.263], [8.824, 6.861, 3.498]], "Si": [[2.256, 5.874, 9.502], [5.52, 4.503, 3.126], [2.883, 9.552, 2.551], [8.848, 2.75, 5.575], [9.973, 6.419, 0.474], [4.329, 8.209, 10.348], [4.539, 1.713, 2.742], [9.886, 8.388, 6.496], [6.994, 2.597, 1.17], [2.59, 2.726, 0.26], [3.992, 3.395, 5.235], [5.231, 9.742, 7.437], [3.179, 0.477, 5.3], [5.112, 5.412, 5.666]], "Y": [[7.957, 8.221, 1.647], [6.819, 3.383, 7.956], [8.765, 4.616, 3.256], [3.342, 3.753, 7.9], [7.4, 7.366, 5.122], [0.241, 8.522, 3.641], [4.922, 0.765, 10.084], [1.068, 1.27, 7.475], [5.211, 4.843, 0.342], [10.003, 3.554, 9.895], [8.179, 0.199, 8.213], [2.953, 7.486, 5.993], [4.853, 7.462, 2.8], [9.889, 0.418, 0.785]]}}, "run_times": ["a learned potential's quench at 7 K/ps in LAMMPS, 4 melts to a run, 4 runs (398 to 403 atoms): 3,595 to 3,731 s each on 4 vCPUs (AMD EPYC).", "a learned potential's quench of 6 small cells in LAMMPS (81 atoms): 271 s on 4 vCPUs (AMD EPYC).", "r²SCAN relaxation, 6 runs (79 to 81 atoms): 37 to 117 s each on 16 vCPUs (Intel Xeon).", "r²SCAN single point, 6 runs (79 to 81 atoms): 7 to 13 s each on 16 vCPUs (AMD EPYC, Intel Xeon).", "HSE06 single point, 6 runs (79 to 81 atoms): 31 to 40 s each on 16 vCPUs (Intel Xeon)."]}